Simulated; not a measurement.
{"formula": "Ta3S5", "space_group": "P1", "property": "plasma frequency and Fermi velocity", "method": {"name": "r²SCAN", "program": "The DFT code and BoltzTraP2 26.3.1", "known_error": "In our tests on 28 metals, its plasma frequencies missed the measured ones by 13% in the median and were mostly too high, most of all in the magnets Fe and FeSn, at 1.7 and 2.6 times the measured."}, "notes": ["BoltzTraP2 interpolated the bands from 542 irreducible k-points. The sums over the Fermi surface are at 300 K, without spin–orbit coupling. The plasma frequency is Drude's, unscreened. All electrons are taken to have one mean free path λ, which isn't calculated. Correlations that make electrons heavier are left out."], "caution": "Some of these results are doubtful; see the notes after them.", "structure": {"cell": {"a": 7.875, "b": 8.832, "c": 9.192, "alpha": 93.97, "beta": 95.14, "gamma": 113.4}, "sites": [["Ta", "1a", 0, 0, 0], ["Ta", "1a", 0.0306, 0.8968, 0.5038], ["Ta", "1a", 0.1412, 0.3086, 0.6042], ["Ta", "1a", 0.233, 0.7051, 0.703], ["Ta", "1a", 0.3391, 0.1039, 0.8016], ["Ta", "1a", 0.4346, 0.5026, 0.8957], ["Ta", "1a", 0.544, 0.908, 0.0031], ["Ta", "1a", 0.5924, 0.3949, 0.5974], ["Ta", "1a", 0.6381, 0.303, 0.1068], ["Ta", "1a", 0.7394, 0.7068, 0.2016], ["Ta", "1a", 0.8385, 0.1032, 0.3004], ["Ta", "1a", 0.9357, 0.5042, 0.4033], ["S", "1a", 0.0038, 0.0539, 0.7336], ["S", "1a", 0.0452, 0.9534, 0.249], ["S", "1a", 0.1065, 0.4529, 0.8319], ["S", "1a", 0.1321, 0.3565, 0.3424], ["S", "1a", 0.2078, 0.8539, 0.9343], ["S", "1a", 0.2295, 0.7528, 0.4433], ["S", "1a", 0.3038, 0.2536, 0.0315], ["S", "1a", 0.3251, 0.1427, 0.5354], ["S", "1a", 0.4119, 0.6562, 0.1267], ["S", "1a", 0.431, 0.5672, 0.6347], ["S", "1a", 0.5085, 0.0504, 0.2313], ["S", "1a", 0.5318, 0.9544, 0.7408], ["S", "1a", 0.6016, 0.4526, 0.3321], ["S", "1a", 0.6411, 0.354, 0.8483], ["S", "1a", 0.704, 0.8527, 0.4275], ["S", "1a", 0.7321, 0.7473, 0.9325], ["S", "1a", 0.8046, 0.2512, 0.5308], ["S", "1a", 0.8382, 0.1702, 0.0401], ["S", "1a", 0.8986, 0.6492, 0.6347], ["S", "1a", 0.933, 0.5556, 0.1444]], "relaxed_in": "r²SCAN", "starting_structure": "a guess, made by putting other elements into another crystal's structure, and relaxing or resizing it with learned potentials"}, "values": {"plasma_frequency_eV": 0.48, "rms_fermi_velocity_1e5_m_per_s": 1.79, "resistivity_times_mean_free_path_1e-16_ohm_m2": 437, "lowest_plasma_frequency_eV": 0.34, "highest_plasma_frequency_eV": 0.59, "resistivity_times_mean_free_path_along_best_axis_1e-16_ohm_m2": 313, "resistivity_times_mean_free_path_along_worst_axis_1e-16_ohm_m2": 647}, "ground_state": {"method": "r²SCAN", "program": "dft", "energy_above_hull_meV_per_atom": 0, "magnetic_order": "none"}, "notes_on_the_results": {"notes": ["The plasma frequency is 0.59 eV at 11° from b, 0.48 at 15° from [101] and 0.34 at 15° from [10−1], with a root mean square of 0.48. On their own k-mesh, these sums have 0.050 states per eV and atom at the Fermi level.", "The resistivity times λ is 313 × 10⁻¹⁶ Ω m² at 9° from b, 471 at 20° from [111] and 647 at 17° from [10−1], with a harmonic mean of 437.", "In this method it has few carriers, whose number rests on a slight overlap of the bands, so these figures are only rough.", "The remaining notes are on the crystal's structure and ground state.", "The ground state's bands, in r²SCAN, touch or overlap only slightly, and that functional can close a real gap."]}, "run_times": {"this_property": ["r²SCAN single point with band energies, 5 runs (32 atoms, 96 k-points): from 83 s (bands at 71 k-points) to 4.5 min (bands at 542 k-points) on 16 vCPUs (AMD EPYC), summing to 14 min.", "BoltzTraP2, band interpolation and Boltzmann transport, 3 runs (32 atoms, 6 bands): from 3 s (212 irreducible k-points) to 4 s (542 irreducible k-points) on 4 vCPUs (AMD EPYC), summing to 11 s.", "Together these used 3.8 vCPU-hours."]}}